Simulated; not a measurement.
{"property": "local vibrational modes of a defect", "host": "crystalline InGaZnO₄, with Ga and Zn ordered in rows", "formula": "InGaZnO4", "defect": "F on a site of O", "symbol": "F_O", "charge": "+1", "space_group_of_the_host": "P2/m", "series": ["Local modes of an atom on a site of O in crystalline InGaZnO₄, with Ga and Zn ordered in rows", "Local modes of F_O in crystalline InGaZnO₄, with Ga and Zn ordered in rows, by charge", "Local modes of F_O(+1) across hosts"], "method": "Every value is calculated by DFT, and not measured, in the plane-wave PAW program VASP 6.6.1, and is in the meta-GGA r²SCAN unless it's under another method's name. The cell has 84 sites, on the lattice of r²SCAN in our DFT code, with one mean-value k-point, a cutoff of 500 eV and the PAW files F_GW_new, Ga_d_GW, In_d, O_GW_new and Zn_GW. Its charge has a uniform background, and its forces no correction for that. Each run began with a rough one in PBEsol, from neutral atoms, whose mismatch in charge can set off a BRMIX warning there. The form and spin that it starts from were the lowest at this charge in HSE06, in a search of many sites, shapes and spins in our DFT code, on an earlier build, in which this charge is stable for some Fermi levels. That leaves out states whose carrier spreads into the host's bands. Such a search misses a lower form in about 4% of cases. r²SCAN relaxed that start, and moved the light atom (F#1) by ±0.02 Å along three axes. The other force constants began as the perfect supercell's in r²SCAN, with guessed springs for new bonds. Those that a local mode needs were then calculated, by further moves along it, until at least 95% of it lay along calculated moves. That analysis is by our own code. To compare methods, the screened hybrid HSE06 and the GGAs PBEsol and RPBE were each set to relax the defect in that cell, and to move one light atom there along its stiffest axis. All keep that one lattice. Each method's own would change its values. There is no dispersion term, spin–orbit coupling, temperature or zero-point expansion of the lattice.", "lab_check": "For modes of heavier atoms, r²SCAN passed a check against 45 measured lines in semiconductors, with none in an oxide. It found no mode for one. Its harmonic values of the rest were 2.0% off on average and 9% at worst, and its changes between defects in one host were 8% off, with the right sign in 269 of the 270 that were over 3%. HSE06 was about 2% off, and PBEsol and RPBE 3 to 4% too low. Over both H and heavier atoms, 45 isotope shifts were 4.6% off. Most of the measured lines were read in abstracts, reviews and tables, and no mode in a gap of the host's bands was among them.", "known_error": "In 95 defects in oxides, nitrides and other crystals with wide gaps, a cell of about twice this size changed local modes by 0.5% on average and 2.6% at most, but for one that relaxed otherwise. A 2×2×2 k-mesh changed those of about 120 defects by 0.2% on average and 3% at most. Harder PAW files at 950 eV changed 115 defects' modes by 0.5% on average and 7% at most. Moving every atom changed three defects' by at most 0.2%. A mode near a band's edge can count as local in one cell and not in another, and one can be missed if it's weakly localised, above all in a gap, or if it lies mostly on a displaced neighbour. Under 1,000 cm⁻¹ HSE06's values, which come from its forces, are now and then rough. ", "definitions": "A local mode here lies outside the perfect crystal's phonon bands (over 1% above their top, or in a gap and 2.5% clear of them), and has at least 30% of its kinetic energy on the light atoms and their neighbours. The defect's other atoms may have modes of their own, which are given apart, and only where they were calculated and lie over 2% above the bands. The point group is that of the atoms within about 3 Å of the defect, to 0.05 Å. Modes that it makes degenerate are given as one, at their mean, since the cell's shape and its k-points can split them, and can lower the point group too. Wavenumbers are harmonic unless they're called anharmonic, and are for each element's commonest isotope. Whether a mode shows in infrared absorption or Raman scattering isn't calculated. A light atom's force constants and own wavenumbers are with every other atom held, along its three principal axes, and aren't lines of a spectrum. Its quartiles are those of the wavenumbers among which its kinetic energy along that axis is shared once all atoms move. Inside the host's bands these are rough, since they rest mostly on the perfect crystal's force constants, and are no sharp lines. A small v is a vacancy.", "structure_in_r²SCAN": {"shape": "One F lies on a 4-fold site of O, with 1 Zn at 2.14 Å and 3 In at 2.29 to 2.31 Å.", "point_group": "Cs", "atoms_Å": {"F#1": "0.000 0.000 0.000", "Zn#2": "0.033 0.022 2.143", "In#3": "-1.705 -0.983 -1.172", "In#4": "0.035 2.006 -1.131", "In#5": "1.758 -0.977 -1.144"}, "largest_force_left_eV/Å": 0.008}, "electrons_in_r²SCAN": {"net_spin_μB": 0, "least_gap_within_one_spin_at_the_k_point_eV": 2.84, "energies_of_other_net_spins_above_it_unrelaxed_eV": {"2 μB": 2.85}}, "top_of_the_host's_phonon_bands_in_r²SCAN": "697 cm⁻¹, from the force constants of a perfect cell of 168 sites. Those lack the long-range field of the longest longitudinal optical waves, which may lie higher, or in a gap. Without that field a gap among the optical bands can also close, and a mode in it then isn't listed.", "local_modes": "In r²SCAN none was found about F#1, whose motion is shared among the host's own modes, or only weakly localised.", "light_atoms_in_r²SCAN": [{"atom": "F#1", "neighbours_Å": {"Zn#2": 2.143, "In#3": 2.291, "In#4": 2.303, "In#5": 2.314}, "principal_axes": [{"axis": "-0.03 -0.04 1.00", "force_constant_eV/Å²": 8.33, "own_wavenumber_cm⁻¹": 345, "quartiles_cm⁻¹": [310, 340, 340]}, {"axis": "0.80 0.60 0.05", "force_constant_eV/Å²": 5.0, "own_wavenumber_cm⁻¹": 268, "quartiles_cm⁻¹": [250, 250, 270]}, {"axis": "0.60 -0.80 -0.02", "force_constant_eV/Å²": 4.26, "own_wavenumber_cm⁻¹": 247, "quartiles_cm⁻¹": [220, 230, 250]}]}], "own_wavenumber_of_F#1_along_its_stiffest_axis": {"by_method_cm⁻¹": {"r²SCAN": 345, "HSE06": 338, "PBEsol": 331, "RPBE": 355}, "methods'_range_as_%_of_their_mean": 6.9}, "bonds_by_method_Å": {"F#1–Zn#2": {"r²SCAN": 2.143, "HSE06": 2.15, "PBEsol": 2.145, "RPBE": 2.131}}, "host_crystal": {"primitive_cell_Å": ["6.6346 0.0248 0.0275", "-1.6479 2.8543 0.0000", "1.6985 0.9806 8.6074"], "supercell_matrices": {"84 sites": [[1, 2, -1], [0, -2, -1], [-1, 2, 0]]}}, "run_times": ["r²SCAN relaxation, force constants and local modes, in VASP, in the small cell (84 atoms): 1,366 s on 16 vCPUs (Intel Xeon).", "HSE06 relaxation and displacements, in VASP, in the small cell (84 atoms): 2,513 s on 32 vCPUs (AMD EPYC).", "PBEsol relaxation and displacements, in VASP, in the small cell (84 atoms): 445 s on 16 vCPUs (AMD EPYC).", "RPBE relaxation and displacements, in VASP, in the small cell (84 atoms): 433 s on 16 vCPUs (AMD EPYC).", "r²SCAN single point at another spin, in VASP, in the small cell (84 atoms): 324 s on 16 vCPUs (Intel Xeon)."]}